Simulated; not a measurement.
{"formula": "TlGdSiS4", "space_group": "P2_1", "property": "refractive index and optical absorption", "method": {"name": "r²SCAN+rVV10 by independent particles, moved to HSE06's gap, without excitons, local fields, phonons or spin–orbit coupling", "program": "dft", "known_error": "We have no test on magnets, and in our tests on 54 other crystals with direct gaps over 1.2 eV, it missed the refractive index measured below the gap by 3% on average."}, "notes": ["In a magnet one shift for all transitions is crude, and those within an ion's own shell, which colour many such crystals, are missing. If p, d or f levels of Tl form a band edge, spin–orbit coupling mixes them, which can brighten a weak or forbidden transition, though not one that parity forbids. r²SCAN+rVV10 misplaces the f levels of Gd, so the transitions from or to them are unreliable.", "Spin–orbit coupling, which is left out, narrows the band gap by an estimated 0.17 eV, and may move the onsets by as much.", "The onsets share the error of HSE06's gap. In our tests on 56 compounds of Tl, Pb or Bi, HSE06 without spin–orbit coupling missed the measured gap by 0.5 eV on average, and was usually too wide.", "Coordinates of k are in the reciprocal axes of the conventional cell.", "The remaining notes are on the crystal's structure and ground state.", "The gap in r²SCAN+rVV10 is typically 20 to 30% too narrow, by our tests.", "With spin–orbit coupling a gap in r²SCAN+rVV10 is usually too narrow, so it needn't be nearer the real one than the gap without.", "r²SCAN+rVV10 can choose the wrong magnetic order, or give one to a crystal that really has none."], "caution": "The crystal's structure or ground state is in some doubt; see the notes after the results.", "values": {"refractive_index_at_long_wavelengths": 2.39, "electronic_permittivity": 5.71, "refractive_index_at_589_nm": 2.5, "refractive_index_at_589_nm_by_polarisation": {"at 33° from a": 2.48, "along b": 2.5, "at 15° from c": 2.53}, "birefringence_at_long_wavelengths": 0.039, "birefringence_at_589_nm": 0.042, "abbe_number": 16, "onset_of_direct_absorption_at_1_per_μm_eV": 3.64, "onset_above_band_gap_eV": 0.15, "onset_of_direct_absorption_at_10_per_μm_eV": 4.16, "direct_absorption_at_589_nm_per_μm": 0, "efficiency_of_an_ideal_solar_cell_0.5_μm_thick_by_direct_absorption_percent": 0.7}, "structure": {"cell": {"a": 6.39, "b": 6.564, "c": 8.574, "beta": 108.3}, "sites": [["Tl", "2a", 0.2352, 0, 0.432], ["Gd", "2a", 0.2675, 0.0166, 0.9476], ["Si", "2a", 0.2859, 0.4827, 0.1808], ["S", "2a", 0.0852, 0.4349, 0.9333], ["S", "2a", 0.0924, 0.4835, 0.3383], ["S", "2a", 0.4829, 0.7496, 0.2085], ["S", "2a", 0.4752, 0.7462, 0.7745]], "relaxed_in": "r²SCAN+rVV10", "starting_structure": "a guess, made by putting other elements into another crystal's structure, and relaxing or resizing it with learned potentials"}, "ground_state": {"method": "r²SCAN+rVV10", "program": "dft", "energy_above_hull_meV_per_atom": 0, "magnetic_order": "antiferromagnetic", "kind_of_order_is_decided_in_this_method": false}, "notes_on_the_results": {"notes": ["Every transition is moved up by 0.66 eV, which makes the least direct gap 3.57 eV, as in HSE06. The band gap in HSE06 is 3.49 eV, and without phonons nothing is absorbed between the two.", "The transition across r²SCAN+rVV10's least direct gap, at the zone-boundary point k = (0, 0, 0.5), is weak: its Kane energy 2|p|²/m is 0.05 eV, as a mean over polarisations. That is summed over the 3 transitions within about 0.03 eV of the lowest. The first transition at that point whose mean Kane energy is 1 eV or more lies 1.12 eV higher.", "The polarisations' onsets lie close together: their spread, from where one reaches 1 per μm to where all do, is 0.05 eV.", "Up to 11 eV, the mean ε₂, smoothed by 0.1 eV, has a peak of 11 at 5.8 eV.", "The remaining notes are on the crystal's structure and ground state.", "The magnetic order is undecided, since the lowest states are too close to rank with confidence.", "The gap depends on the order: in r²SCAN+rVV10 and on the same k-points, another state, with a net moment of 7.0 μB per formula unit, has a gap that is 0.07 eV narrower."]}, "run_times": {"this_property": ["HSE06 single point with band energies (14 atoms, 24 k-points, bands at 4 k-points, spin-polarised): 28 s on 16 vCPUs (AMD EPYC).", "r²SCAN+rVV10 single point with independent-particle optics (14 atoms, 120 k-points, 60-point k-mesh for the optics, 146 bands, k·p interpolation between the k-points, spin-polarised): 48 s on 16 vCPUs (AMD EPYC).", "r²SCAN+rVV10 single point with independent-particle optics (14 atoms, 120 k-points, 1 k-point for the optics, 52 empty bands, spin-polarised): 78 s on 16 vCPUs (AMD EPYC).", "Together these used 41 vCPU-minutes."]}}